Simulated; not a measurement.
{"material": "P4/mmm NbRu(101) on I-42m Cu₂ZnGeS₄(001)", "family": "metals on semiconductors and insulators", "design": {"substrate": "Cu2ZnGeS4", "film": "NbRu", "fit": 1}, "method": "One abrupt interface between two stoichiometric slabs in vacuum, at 0 K, with the film strained to the substrate. Indices are on the axes of each space group's standard setting. Each crystal was relaxed beforehand in r²SCAN+rVV10 in VASP. The learned potential PET-MAD ranked its faces and endings, and with D3 chose the arrangement, and but for magnetic metals and some other magnets set the film's thinning and inner displacements and each slab's far face, which DFT holds as they are. r²SCAN+rVV10 in our DFT code (PAW, 480 eV, dipole correction) relaxed up to 6 Å on each side of the interface, and the same atoms of each slab alone, for up to three pairs of endings. The values are those of the pair with the highest work of separation less the cost of its two cuts, which is the potential's less what the bare slabs gain in DFT. Band edges are those of the unstrained bulk crystals in HSE06, plus any spin–orbit shift from r²SCAN in VASP, lined up by the atoms' potentials in each slab's middle, and followed to the interface along any field there.", "check_against_measurements": {"summary": "The barriers were compared with published measurements on 249 pairs, whatever face was measured and with a pair's two barriers related by its measured gap, and were 0.45 eV off for electrons and 0.53 for holes (root mean square), with the largest misses on wide gaps. Their differences between two substrates under one metal beat predicting none, though for electrons only narrowly without the gaps of over 5 eV, but those between two metals on one substrate didn't: they were 0.44 eV off against 0.38, though 70% of those measured at 0.2 eV or more had the right sign. The works were compared with those of 62 pairs, mostly from liquid drops on ceramics or glass and then raised by 28% (the median by which the solid metals' calculated surface energies exceed their liquids' measured surface tensions), and were 0.76 J/m² too high on average, most of all on nitrides, SiC and diamond, and their differences were worse than predicting none (1.04 against 0.54 J/m²). The dipole is unchecked. Where two metals' barriers were calculated to differ by 0.65 eV or more, the measured difference was typically a third of that, so a ranking of metals is the calculation's, and may not hold in real contacts. The 25 electron barriers that were calculated at 0.6 eV or less, with 1.5 eV or more for holes, were 0.5 eV too low on average. About a fifth of the library was added after this comparison: most of its magnets, ordered alloys and semimetals, every crystal of over 24 atoms, and those with Pr, Nd or a noble gas. Eleven electron barriers with those metals, seven of them Cr's, were then 0.77 eV off, or 0.43 without Cr on BN, which was 2.2 eV too low. Three more were stopped unfinished.", "properties": {"electron barrier": {"bar": "missed, with an error in a change of substrate of 0.63 eV, against a bar of 0.40 and 1.31 for predicting no change", "least_change_taken_as_resolved": "0.65 eV"}, "hole barrier": {"bar": "missed, with an error in a change of substrate of 0.80 eV, against a bar of 0.40 and 1.71 for predicting no change", "least_change_taken_as_resolved": "0.8 eV"}}, "failed": {"a barrier's change between two metals on one substrate": "an error of 0.44 eV, against a bar of 0.40 and 0.38 for predicting no change", "work of separation": "an error in a change of 1.04 J/m², against a bar of 0.45 and 0.54 for predicting no change"}}, "warnings": ["Nothing tests how far the two crystals would react in time, or whether this interface could be grown. Other faces, endings or oxygen contents can give very different values."], "caution": "Some of these results are doubtful; see the notes after them.", "substrate": {"formula": "Cu2ZnGeS4", "space_group": "I-42m", "lattice_lengths_A": [5.262, 5.262, 10.58], "face": "(001)", "cells_in_the_ending": 1, "outer_planes_before_relaxing": "Cu, S₂ at 1.3 Å, ZnGe at 2.6 Å (the cut goes through a plane of Cu₂, and leaves it partly filled, with Cu)", "on_the_relaxed_bare_face": "each element's outermost atom lies at a depth of 0.0 Å for Cu, 0.3 Å for S, 1.6 Å for Zn and 1.7 Å for Ge", "hse06_gap_eV": 1.66, "r2scan_rvv10_gap_without_spin_orbit_coupling_eV": 0.8, "spin_orbit_coupling_included": true, "bare_ionisation_energy_eV": 5.42, "bare_electron_affinity_eV": 3.75}, "film": {"formula": "NbRu", "space_group": "P4/mmm", "lattice_lengths_A": [3.039, 3.039, 3.399], "face": "(101)", "cells_in_the_ending": 1, "outer_planes_before_relaxing": "NbRu, NbRu at 2.3 Å", "on_the_relaxed_bare_face": "each element's outermost atom lies at a depth of 0.0 Å for Nb and 0.3 Å for Ru", "note": "The lattice lengths are the unstrained crystal's, and the bare levels the strained film's.", "bare_work_function_eV": 4.48}, "fit": "6 cells of NbRu(101) on 3 of Cu₂ZnGeS₄(001), with [1-1-1] along [100], in 83.1 Å² and 192 atoms; the film is strained by +4.9% and −4.7% in the plane and +0.4% along its normal", "values": {"electron_barrier_eV": 0.88, "hole_barrier_eV": 0.78, "work_of_separation_J_per_m2": 2.29, "shortest_distance_across_A": 2.31, "interface_dipole_eV": -0.16}, "standard_errors": {}, "definitions": {"electron_barrier_eV": "The substrate's conduction edge less the Fermi level.", "hole_barrier_eV": "The Fermi level less the substrate's valence edge.", "work_of_separation_J_per_m2": "The energy to part the interface into two relaxed slabs, with the film still strained.", "shortest_distance_across_A": "The shortest distance between an atom of the substrate and one of the film.", "interface_dipole_eV": "How far joining raises the film's levels against the substrate's, from where a common vacuum level puts them."}, "search": ["the learned potential PET-MAD, with D3's dispersion, relaxed 32 placings, and has a work of separation of 2.45 J/m² for this one", "Cu₂ZnGeS₄ ends, before relaxing and in one cell of its face, in Cu, S₂ at 1.3 Å, ZnGe at 2.6 Å (the cut goes through a plane of Cu₂, and leaves it partly filled, with Cu)", "NbRu ends, before relaxing and in one cell of its face, in NbRu, NbRu at 2.3 Å"], "other_endings": [], "bonding": "shortest distance across 2.31 Å (Ru–S, the film's atom first); contacts within 1.17 times their covalent radii and 0.7 Å of both atoms' shortest: Ru–S 4.8 per nm² at 2.31–2.61 Å, Nb–S 13.2 per nm² at 2.42–2.73 Å, Ru–Cu 6.0 per nm² at 2.59–2.72 Å, Nb–Cu 7.2 per nm² at 2.67–3.05 Å", "structure": {"cell_A": [[5.262, 0.0, 0.0], [0.0, 15.787, 0.0], [0.0, 0.0, 51.2]], "symbols": "Cu S S Zn Ge S S Cu Cu S S Zn Ge S S Cu Cu S S Zn Ge S S Cu Cu S S Zn Ge S S Cu Cu S S Zn Ge S S Cu Cu S S Zn Ge S S Cu Cu S S Zn Ge S S Cu Cu S S Zn Ge S S Cu Cu S S Zn Ge S S Cu Cu S S Zn Ge S S Cu Cu S S Zn Ge S S Cu Cu S S Zn Ge S S Cu Cu S S Zn Ge S S Cu Cu S S Zn Ge S S Cu Cu S S Zn Ge S S Cu Nb Ru Nb Ru Nb Ru Nb Ru Nb Ru Nb Ru Nb Ru Nb Ru Nb Ru Nb Ru Nb Ru Nb Ru Nb Ru Nb Ru Nb Ru Nb Ru Nb Ru Nb Ru Nb Ru Nb Ru Nb Ru Nb Ru Nb Ru Nb Ru Nb Ru Nb Ru Nb Ru Nb Ru Nb Ru Nb Ru Nb Ru Nb Ru Nb Ru Nb Ru Nb Ru Nb Ru", "substrate_atoms": 120, "positions_from_the_learned_potential_A": [[2.62, 0.0, 6.62], [1.22, 1.54, 6.88], [4.03, 3.74, 6.88], [5.26, 0.0, 8.21], [2.63, 2.63, 8.26], [1.36, 3.93, 9.61], [3.9, 1.35, 9.61], [0.0, 2.63, 10.89], [2.63, 0.0, 10.91], [3.99, 3.99, 12.21], [1.28, 1.28, 12.21], [2.63, 2.63, 13.55], [0.0, 0.0, 13.55], [3.99, 1.28, 14.9], [1.28, 3.99, 14.9], [2.63, 0.0, 16.2], [0.0, 2.63, 16.2], [1.36, 1.36, 17.5], [3.91, 3.91, 17.5], [0.0, 0.0, 18.84], [2.63, 2.63, 18.84], [1.36, 3.91, 20.19], [3.91, 1.36, 20.19], [0.0, 2.63, 21.49], [2.63, 0.0, 21.49], [3.99, 3.99, 22.79], [1.28, 1.28, 22.79], [2.63, 2.63, 24.13], [0.0, 0.0, 24.13], [3.99, 1.28, 25.48], [1.28, 3.99, 25.48], [2.66, 15.73, 26.77], [0.02, 2.63, 26.74], [1.29, 1.26, 28.01], [3.96, 3.96, 28.03], [4.86, 0.28, 29.28], [3.09, 2.13, 29.15], [1.77, 3.54, 30.49], [4.29, 1.93, 31.73], [2.58, 5.6, 31.11], [2.62, 5.27, 6.62], [1.22, 6.8, 6.88], [4.03, 9.0, 6.88], [5.26, 5.27, 8.21], [2.63, 7.9, 8.26], [1.36, 9.19, 9.61], [3.9, 6.61, 9.61], [0.0, 7.89, 10.89], [2.63, 5.27, 10.91], [3.99, 9.25, 12.21], [1.28, 6.54, 12.21], [2.63, 7.89, 13.55], [0.0, 5.26, 13.55], [3.99, 6.54, 14.9], [1.28, 9.25, 14.9], [2.63, 5.26, 16.2], [0.0, 7.89, 16.2], [1.36, 6.62, 17.5], [3.91, 9.17, 17.5], [0.0, 5.26, 18.84], [2.63, 7.89, 18.84], [1.36, 9.17, 20.19], [3.91, 6.62, 20.19], [0.0, 7.89, 21.49], [2.63, 5.26, 21.49], [3.99, 9.25, 22.79], [1.28, 6.54, 22.79], [2.63, 7.89, 24.13], [0.0, 5.26, 24.13], [3.99, 6.54, 25.48], [1.28, 9.25, 25.48], [2.58, 5.31, 26.82], [5.19, 7.96, 26.8], [1.31, 6.71, 28.09], [3.82, 9.15, 28.18], [0.29, 5.03, 29.31], [2.7, 7.69, 29.72], [1.24, 9.39, 30.85], [0.24, 6.28, 31.52], [4.07, 9.45, 31.34], [2.62, 10.53, 6.62], [1.22, 12.06, 6.88], [4.03, 14.26, 6.88], [5.26, 10.53, 8.21], [2.63, 13.16, 8.26], [1.36, 14.45, 9.61], [3.9, 11.87, 9.61], [0.0, 13.16, 10.89], [2.63, 10.53, 10.91], [3.99, 14.51, 12.21], [1.28, 11.8, 12.21], [2.63, 13.16, 13.55], [0.0, 10.52, 13.55], [3.99, 11.8, 14.9], [1.28, 14.51, 14.9], [2.63, 10.52, 16.2], [0.0, 13.16, 16.2], [1.36, 11.88, 17.5], [3.91, 14.43, 17.5], [0.0, 10.52, 18.84], [2.63, 13.16, 18.84], [1.36, 14.43, 20.19], [3.91, 11.88, 20.19], [0.0, 13.16, 21.49], [2.63, 10.52, 21.49], [3.99, 14.51, 22.79], [1.28, 11.8, 22.79], [2.63, 13.16, 24.13], [0.0, 10.52, 24.13], [3.99, 11.8, 25.48], [1.28, 14.51, 25.48], [2.61, 10.54, 26.83], [0.08, 13.09, 26.74], [1.41, 11.96, 28.18], [3.97, 14.34, 28.01], [5.19, 10.65, 29.3], [2.57, 13.46, 29.58], [0.08, 14.66, 31.35], [3.76, 11.81, 30.99], [2.3, 15.02, 31.39], [2.3, 14.93, 44.58], [1.43, 1.75, 44.36], [0.54, 0.45, 42.27], [3.18, 0.44, 42.33], [2.25, 14.92, 40.02], [1.38, 1.77, 40.02], [0.51, 0.41, 37.78], [3.13, 0.38, 37.73], [2.22, 14.91, 35.37], [1.41, 1.79, 35.57], [0.52, 0.5, 33.12], [3.04, 0.73, 33.45], [4.05, 1.77, 44.58], [3.18, 4.38, 44.36], [2.3, 3.08, 42.27], [4.93, 3.07, 42.33], [4.01, 1.77, 40.02], [3.13, 4.4, 40.02], [2.27, 3.06, 37.86], [4.9, 3.08, 37.78], [4.02, 1.77, 35.62], [3.16, 4.4, 35.61], [2.27, 3.19, 32.88], [4.88, 3.12, 33.65], [2.3, 7.03, 44.58], [1.43, 9.64, 44.36], [0.54, 8.34, 42.27], [3.18, 8.33, 42.33], [2.25, 7.03, 40.02], [1.38, 9.66, 40.02], [0.48, 8.38, 37.81], [3.12, 8.39, 37.76], [2.24, 7.08, 35.57], [1.35, 9.68, 35.5], [0.52, 8.32, 32.99], [3.15, 8.34, 33.53], [0.55, 4.4, 44.58], [4.94, 7.01, 44.36], [4.05, 5.71, 42.27], [1.42, 5.7, 42.33], [0.5, 4.4, 40.02], [4.88, 7.03, 40.02], [4.01, 5.74, 37.83], [1.39, 5.74, 37.79], [0.58, 4.41, 35.61], [4.9, 7.01, 35.55], [4.02, 5.73, 33.34], [1.49, 5.67, 33.53], [4.05, 9.66, 44.58], [3.18, 12.27, 44.36], [2.3, 10.97, 42.27], [4.93, 10.96, 42.33], [4.01, 9.66, 40.02], [3.13, 12.29, 40.02], [2.21, 11.0, 37.79], [4.84, 11.01, 37.71], [3.99, 9.67, 35.47], [3.09, 12.29, 35.46], [2.21, 10.83, 32.81], [4.87, 10.94, 33.49], [0.55, 12.29, 44.58], [4.94, 14.9, 44.36], [4.05, 13.6, 42.27], [1.42, 13.59, 42.33], [0.5, 12.29, 40.02], [4.88, 14.92, 40.02], [3.97, 13.61, 37.75], [1.33, 13.6, 37.7], [0.47, 12.29, 35.42], [4.85, 14.93, 35.37], [3.87, 13.48, 32.96], [1.38, 13.44, 33.36]], "relaxed_positions_A": [[2.62, 0.0, 6.62], [1.22, 1.54, 6.88], [4.03, 3.74, 6.88], [5.26, 0.0, 8.21], [2.63, 2.63, 8.26], [1.36, 3.93, 9.61], [3.9, 1.35, 9.61], [0.0, 2.63, 10.89], [2.63, 0.0, 10.91], [3.99, 3.99, 12.21], [1.28, 1.28, 12.21], [2.63, 2.63, 13.55], [0.0, 0.0, 13.55], [3.99, 1.28, 14.9], [1.28, 3.99, 14.9], [2.63, 0.0, 16.2], [0.0, 2.63, 16.2], [1.36, 1.36, 17.5], [3.91, 3.91, 17.5], [0.0, 0.0, 18.84], [2.63, 2.63, 18.84], [1.36, 3.91, 20.19], [3.91, 1.36, 20.19], [0.0, 2.63, 21.49], [2.63, 0.0, 21.49], [3.99, 3.99, 22.79], [1.28, 1.28, 22.79], [2.63, 2.63, 24.13], [0.0, 0.0, 24.13], [3.99, 1.28, 25.48], [1.28, 3.99, 25.48], [2.66, 15.74, 26.78], [0.0, 2.65, 26.75], [1.29, 1.28, 28.01], [3.94, 3.94, 28.07], [4.88, 0.25, 29.26], [3.08, 2.1, 29.2], [1.77, 3.52, 30.55], [4.34, 1.93, 31.79], [2.59, 5.61, 31.12], [2.62, 5.27, 6.62], [1.22, 6.8, 6.88], [4.03, 9.0, 6.88], [5.26, 5.27, 8.21], [2.63, 7.9, 8.26], [1.36, 9.19, 9.61], [3.9, 6.61, 9.61], [0.0, 7.89, 10.89], [2.63, 5.27, 10.91], [3.99, 9.25, 12.21], [1.28, 6.54, 12.21], [2.63, 7.89, 13.55], [0.0, 5.26, 13.55], [3.99, 6.54, 14.9], [1.28, 9.25, 14.9], [2.63, 5.26, 16.2], [0.0, 7.89, 16.2], [1.36, 6.62, 17.5], [3.91, 9.17, 17.5], [0.0, 5.26, 18.84], [2.63, 7.89, 18.84], [1.36, 9.17, 20.19], [3.91, 6.62, 20.19], [0.0, 7.89, 21.49], [2.63, 5.26, 21.49], [3.99, 9.25, 22.79], [1.28, 6.54, 22.79], [2.63, 7.89, 24.13], [0.0, 5.26, 24.13], [3.99, 6.54, 25.48], [1.28, 9.25, 25.48], [2.58, 5.32, 26.82], [5.2, 7.96, 26.81], [1.32, 6.71, 28.11], [3.83, 9.15, 28.19], [0.35, 4.97, 29.28], [2.73, 7.7, 29.73], [1.24, 9.42, 30.88], [0.3, 6.32, 31.57], [4.13, 9.53, 31.39], [2.62, 10.53, 6.62], [1.22, 12.06, 6.88], [4.03, 14.26, 6.88], [5.26, 10.53, 8.21], [2.63, 13.16, 8.26], [1.36, 14.45, 9.61], [3.9, 11.87, 9.61], [0.0, 13.16, 10.89], [2.63, 10.53, 10.91], [3.99, 14.51, 12.21], [1.28, 11.8, 12.21], [2.63, 13.16, 13.55], [0.0, 10.52, 13.55], [3.99, 11.8, 14.9], [1.28, 14.51, 14.9], [2.63, 10.52, 16.2], [0.0, 13.16, 16.2], [1.36, 11.88, 17.5], [3.91, 14.43, 17.5], [0.0, 10.52, 18.84], [2.63, 13.16, 18.84], [1.36, 14.43, 20.19], [3.91, 11.88, 20.19], [0.0, 13.16, 21.49], [2.63, 10.52, 21.49], [3.99, 14.51, 22.79], [1.28, 11.8, 22.79], [2.63, 13.16, 24.13], [0.0, 10.52, 24.13], [3.99, 11.8, 25.48], [1.28, 14.51, 25.48], [2.61, 10.53, 26.83], [0.08, 13.08, 26.72], [1.4, 11.97, 28.17], [3.97, 14.34, 27.99], [5.19, 10.66, 29.3], [2.57, 13.46, 29.56], [0.11, 14.63, 31.43], [3.72, 11.85, 30.99], [2.35, 15.04, 31.4], [2.84, 14.71, 44.68], [1.97, 1.53, 44.46], [1.08, 0.23, 42.38], [3.72, 0.22, 42.44], [2.8, 14.7, 40.13], [1.92, 1.55, 40.13], [0.52, 0.42, 37.93], [3.17, 0.45, 37.69], [2.25, 14.95, 35.47], [1.37, 1.83, 35.59], [0.47, 0.5, 33.2], [3.0, 0.78, 33.46], [4.6, 1.55, 44.68], [3.72, 4.16, 44.46], [2.84, 2.86, 42.38], [5.47, 2.85, 42.44], [4.55, 1.55, 40.13], [3.67, 4.18, 40.13], [2.29, 3.06, 37.98], [4.94, 3.13, 37.75], [4.0, 1.84, 35.66], [3.17, 4.47, 35.65], [2.24, 3.21, 32.97], [4.82, 3.19, 33.67], [2.84, 6.81, 44.68], [1.97, 9.42, 44.46], [1.08, 8.12, 42.38], [3.72, 8.11, 42.44], [2.8, 6.81, 40.13], [1.92, 9.44, 40.13], [0.54, 8.41, 37.96], [3.2, 8.41, 37.72], [2.23, 7.15, 35.63], [1.39, 9.72, 35.54], [0.58, 8.36, 33.06], [3.26, 8.43, 33.57], [1.09, 4.18, 44.68], [5.48, 6.79, 44.46], [4.59, 5.49, 42.38], [1.96, 5.48, 42.44], [1.04, 4.18, 40.13], [5.43, 6.81, 40.13], [4.07, 5.74, 37.96], [1.46, 5.79, 37.75], [0.6, 4.44, 35.67], [4.91, 7.05, 35.62], [4.06, 5.8, 33.4], [1.54, 5.72, 33.55], [4.6, 9.44, 44.68], [3.72, 12.05, 44.46], [2.84, 10.75, 42.38], [5.47, 10.74, 42.44], [4.55, 9.44, 40.13], [3.67, 12.07, 40.13], [2.29, 11.0, 37.94], [4.94, 11.05, 37.68], [4.01, 9.74, 35.57], [3.12, 12.37, 35.52], [2.23, 10.82, 32.85], [4.9, 10.99, 33.56], [1.09, 12.08, 44.68], [5.48, 14.68, 44.46], [4.59, 13.38, 42.38], [1.96, 13.37, 42.44], [1.04, 12.07, 40.13], [5.43, 14.7, 40.13], [4.03, 13.6, 37.92], [1.41, 13.68, 37.64], [0.52, 12.33, 35.52], [4.85, 15.0, 35.45], [3.93, 13.39, 33.03], [1.43, 13.55, 33.4]], "largest_force_eV_per_A": 0.076}, "notes_on_the_results": {"known_limit": "Against measurements of liquid metals on crystals with a gap, this method's works of separation did worse than predicting no change. They are those of ideal, clean faces, and can be many times the measured ones, above all on diamond, SiC and nitrides. Our DFT code often warns that a k-mesh, which is shifted off Γ, lacks the crystal's symmetry. For 107 bulk crystals with that warning, the HSE06 gaps were within 0.1 eV of VASP's. Its effect on the slabs is untested. ", "warnings": ["Cu₂ZnGeS₄'s bare levels, and so the dipole, are those of its partly filled plane, and may be far from a real surface's. So may the line-up, where the crystals hardly bond.", "The joined cell has rearranged, moving an atom of Cu in Cu₂ZnGeS₄ by 1.9 Å, and another search could end elsewhere.", "The crystals have begun to react or mix, and the values include that. These atoms have lost at least half of their shortest bonds to their own crystal, and are bonded to the other: 1 S of Cu₂ZnGeS₄ (from Cu to Ru) and 1 Cu of Cu₂ZnGeS₄ (from S to Ru)."]}, "run_times": ["structure search with the learned potential PET-MAD and D3 (192 atoms): 603 s on 16 vCPUs (AMD EPYC).", "r²SCAN+rVV10 potentials and edges of a bulk crystal in our DFT code (8 atoms): 7 s on 16 vCPUs (AMD EPYC).", "HSE06 band edges of a bulk crystal in our DFT code (8 atoms): 18 s on 16 vCPUs (AMD EPYC).", "r²SCAN+rVV10 relaxation of a slab in our DFT code, 4 runs (72 to 192 atoms): 108 to 2,325 s each on 16 vCPUs (AMD EPYC).", "r²SCAN+rVV10 single point of a slab in our DFT code (192 atoms): 588 s on 60 vCPUs (Intel Xeon).", "r²SCAN+rVV10 single point of a slab in our DFT code, 2 runs (72 to 120 atoms): 63 to 298 s each on 16 vCPUs (AMD EPYC, Intel Xeon)."]}